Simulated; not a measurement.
{"series": "Adsorption of water and the alcohols, ROH, on hydroxylated monoclinic HfO₂(001), with 7.6 bridging OH per nm²", "what_changes": "the group R", "about": "These values are gathered from the members' own records, and the series may have further members that aren't given here. A pair of members is compared in the methods that have both. The methods disagree on it if two put it in opposite orders, each by more than any stated margin, and it's otherwise too close to tell if one is within that margin. Signs are counted likewise. A percentage is null where the mean size is within the margin. Agreement between methods doesn't show that they're right.", "quantities": [{"quantity": "adsorption energy, in eV", "methods_and_checks": ["Plane-wave PAW DFT, with one adsorbate in a periodic slab's cell. A learned potential proposed the poses, r²SCAN+rVV10 relaxed the best, and the other functionals took its lowest structure, which they relaxed again on metals and left as it was elsewhere, so another form may be lower in them. Each value is for the lowest structure found in which the adsorbate stays whole, counted from the clean slab and the free adsorbate, and is negative for binding. A member that reacted in every start, or in effect in its lowest structure, is missing. Reactions weren't searched for and no barrier was calculated, so a member with no remark on a lower product may be only metastable too. Members can also differ in their cell, as each one's coverage shows, and unlike surfaces in their slab's thickness and in how fully they're ended."], "members": [{"member": "H2O", "note": "0.9 per nm²; O bonded to the surface's Hf at 2.34 Å, hydrogen-bonded; its class is unchecked against measurements", "r²SCAN+rVV10": -1.01, "rev-vdW-DF2": -0.84, "RPBE-D3": -0.73, "HSE06-D3": -0.88, "ωB97M-V": -0.97}, {"member": "MeOH", "note": "0.9 per nm²; O bonded to the surface's Hf at 2.36 Å, hydrogen-bonded; its class is unchecked against measurements", "r²SCAN+rVV10": -1.15, "rev-vdW-DF2": -0.99, "RPBE-D3": -0.86, "HSE06-D3": -1.04, "ωB97M-V": -1.14}, {"member": "EtOH", "note": "0.9 per nm²; O bonded to the surface's Hf at 2.35 Å, hydrogen-bonded; its class is unchecked against measurements", "r²SCAN+rVV10": -1.22, "rev-vdW-DF2": -1.04, "RPBE-D3": -0.95, "HSE06-D3": -1.13, "ωB97M-V": -1.23}, {"member": "iPrOH", "note": "0.9 per nm²; O bonded to the surface's Hf at 2.34 Å, hydrogen-bonded; its class is unchecked against measurements", "r²SCAN+rVV10": -1.28, "rev-vdW-DF2": -1.1, "RPBE-D3": -1.01, "HSE06-D3": -1.21, "ωB97M-V": -1.3}], "agreement": {"margin": 0.05, "all methods": {"on_each_member's_sign": {"agree": 4, "disagree": 0}, "on_each_pair's_order": {"agree": 5, "disagree": 0, "too_close_to_tell": 1}}, "rev-vdW-DF2 against r²SCAN+rVV10": {"on_each_member's_sign": {"agree": 4, "disagree": 0}, "on_each_pair's_order": {"agree": 5, "disagree": 0, "too_close_to_tell": 1}, "mean_difference": 0.172, "mean_absolute_difference_as_percent_of_the_mean_size": 14.8, "mean_absolute_difference_in_changes_between_members_as_percent_of_their_mean_size": 8.0}, "RPBE-D3 against r²SCAN+rVV10": {"on_each_member's_sign": {"agree": 4, "disagree": 0}, "on_each_pair's_order": {"agree": 6, "disagree": 0}, "mean_difference": 0.277, "mean_absolute_difference_as_percent_of_the_mean_size": 23.8, "mean_absolute_difference_in_changes_between_members_as_percent_of_their_mean_size": 8.0}, "HSE06-D3 against r²SCAN+rVV10": {"on_each_member's_sign": {"agree": 4, "disagree": 0}, "on_each_pair's_order": {"agree": 6, "disagree": 0}, "mean_difference": 0.1, "mean_absolute_difference_as_percent_of_the_mean_size": 8.6, "mean_absolute_difference_in_changes_between_members_as_percent_of_their_mean_size": 22.7}, "ωB97M-V against r²SCAN+rVV10": {"on_each_member's_sign": {"agree": 4, "disagree": 0}, "on_each_pair's_order": {"agree": 6, "disagree": 0}, "mean_difference": 0.005, "mean_absolute_difference_as_percent_of_the_mean_size": 1.7, "mean_absolute_difference_in_changes_between_members_as_percent_of_their_mean_size": 22.7}}}]}